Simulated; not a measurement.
{"formula": "Ru2Al9", "space_group": "P2_1/c", "property": "orbital make-up of the electronic states", "method": {"name": "r²SCAN, with Löwdin's projections of the states", "program": "our DFT code", "known_error": "In our tests on 61 crystals, our DFT code and VASP agreed within 0.05 eV on a centre and 1 point on a share nine times in ten, but another choice of orbitals often changes a share by 10 to 60% of itself, and typically moves a centre by 0.1 eV, or by 0.3 for an early metal's d and 0.7 for a metal's p."}, "notes": ["Our DFT code projects the states on free atoms' orbitals, made orthogonal by Löwdin's method, and our own script averages over energy, so counts and shares are approximate.", "A shell's centre is the mean energy of the middle 80% of its filled states, over all its element's atoms, and its marks are the means around their 10% and 90% points. Its count includes its share of the bonds, so a formally empty shell has one too.", "Energies are from the Fermi level, and states are counted down to −12 eV, or −17 for Al 3p. A shell may have gaps between its marks, so its centre is a mean and needn't be a level. Weight in a distant band can pull a mark far out, and the centre too.", "Densities of states are of both spins, and are converged to about 5%, except beside narrow peaks and in dips. Those at the Fermi level are averaged over about 0.1 eV, so beside a steep edge they take in its tail.", "The rest of the states lies in shells that aren't named, such as most elements' outer s, or in no orbital, as between the atoms. Most metals' empty p shells aren't projected on, so their neighbours' counts and shares take in part of that weight."], "structure": {"cell": {"a": 6.313, "b": 6.485, "c": 8.745, "beta": 95.98}, "sites": [["Ru", "4e", 0.2626, 0.1229, 0.8323], ["Al", "2a", 0, 0, 0], ["Al", "4e", 0.0912, 0.7013, 0.2219], ["Al", "4e", 0.227, 0.1142, 0.5425], ["Al", "4e", 0.3868, 0.6903, 0.4953], ["Al", "4e", 0.407, 0.0317, 0.2684]], "relaxed_in": "r²SCAN", "starting_structure": "a guess, made by putting other elements into another crystal's structure, and relaxing or resizing it with learned potentials"}, "values": {"filled_shells": {"Ru 4d": {"electrons_per_atom": 7.8, "centre_eV": -2.67, "lower_mark_eV": -4.7, "upper_mark_eV": -0.9}, "Al 3p": {"electrons_per_atom": 2.0, "centre_eV": -3.69, "lower_mark_eV": -7.8, "upper_mark_eV": -0.6}}, "states_at_the_fermi_level_per_eV_per_atom": 0.38, "mean_states_per_eV_per_atom_in_ranges_from_the_fermi_level": {"−1.5 to 0 eV": 0.52, "−0.3 to 0 eV": 0.43, "0 to 0.3 eV": 0.3, "0 to 1.5 eV": 0.24}, "shares_at_the_fermi_level_percent": {"Al 3p": 61, "Ru 4d": 21, "the rest": 18}, "states_at_the_fermi_level_per_eV_per_atom_of_its_element": {"Ru 4d": 0.45, "Al 3p": 0.29}}, "ground_state": {"method": "r²SCAN", "program": "our DFT code", "energy_above_hull_meV_per_atom": 60, "magnetic_order": "none"}, "notes_on_the_results": {"notes": ["Within 1.5 eV of the Fermi level the density of states, per eV and atom and averaged over about 0.1 eV, is highest (0.70) at −0.95 eV. Within 1.5 eV of the Fermi level it is lowest (0.18) at +0.90 eV."]}, "run_times": {"this_property": ["Our DFT code, r²SCAN single point with density of states (22 atoms, 144 k-points, 880-point k-mesh for the density of states): 42 s on 16 vCPUs (AMD EPYC)."]}}